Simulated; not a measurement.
{"series": "N replaced by 3 X (2.4 per nm², or 1/4 for each (1×1) cell of the unreconstructed face), on bare ZrN(100)", "what_changes": "the halogen X", "about": "These values are gathered from the members' own records, and the series may have further members that aren't given here. A pair of members is compared in the methods that have both. The methods disagree on it if two put it in opposite orders, each by more than any stated margin, and it's otherwise too close to tell if one is within that margin. Signs are counted likewise. A percentage is null where the mean size is within the margin. Agreement between methods doesn't show that they're right.", "quantities": [{"quantity": "the mean energy of N(surface) + 3 HX(g) → 3 X(surface) + NH₃(g), in eV", "methods_and_checks": ["r²SCAN+rVV10, on the lowest structures that a search on learned potentials and DFT's relaxations found. A mean or a change counts from the starting surface. RPBE and rev-vdW-DF2 are single points on the r²SCAN+rVV10 structures and lattice, and of those only rev-vdW-DF2 has dispersion. The cell keeps the untreated lattice, so a modified layer can be strained. Energies have no zero-point, thermal or spin–orbit terms, and none is a barrier. These values haven't been checked against measurements."], "members": [{"member": "F", "note": "The added atoms lie on the surface, and break none of its back bonds.", "r²SCAN+rVV10": -4.72, "RPBE": -3.74, "rev-vdW-DF2": -4.03}, {"member": "Cl", "note": "The added atoms lie on the surface, and break none of its back bonds.", "r²SCAN+rVV10": -4.45, "RPBE": -2.99, "rev-vdW-DF2": -3.83}], "agreement": {"margin": 0.03, "all methods": {"on_each_member's_sign": {"agree": 2, "disagree": 0}, "on_each_pair's_order": {"agree": 1, "disagree": 0}}, "RPBE against r²SCAN+rVV10": {"on_each_member's_sign": {"agree": 2, "disagree": 0}, "on_each_pair's_order": {"agree": 1, "disagree": 0}, "mean_difference": 1.22, "mean_absolute_difference_as_percent_of_the_mean_size": 26.6, "mean_absolute_difference_in_changes_between_members_as_percent_of_their_mean_size": 177.8}, "rev-vdW-DF2 against r²SCAN+rVV10": {"on_each_member's_sign": {"agree": 2, "disagree": 0}, "on_each_pair's_order": {"agree": 1, "disagree": 0}, "mean_difference": 0.655, "mean_absolute_difference_as_percent_of_the_mean_size": 14.3, "mean_absolute_difference_in_changes_between_members_as_percent_of_their_mean_size": 25.9}}}, {"quantity": "the change of the work function, in eV", "methods_and_checks": ["r²SCAN+rVV10, on the lowest structures that a search on learned potentials and DFT's relaxations found. A mean or a change counts from the starting surface. RPBE and rev-vdW-DF2 are single points on the r²SCAN+rVV10 structures and lattice, and of those only rev-vdW-DF2 has dispersion. The cell keeps the untreated lattice, so a modified layer can be strained. Energies have no zero-point, thermal or spin–orbit terms, and none is a barrier. These values haven't been checked against measurements."], "members": [{"member": "F", "r²SCAN+rVV10": 2.54, "RPBE": 2.53, "rev-vdW-DF2": 2.33}, {"member": "Cl", "r²SCAN+rVV10": 3.03, "RPBE": 3.02, "rev-vdW-DF2": 2.72}], "agreement": {"margin": 0.03, "all methods": {"on_each_member's_sign": {"agree": 2, "disagree": 0}, "on_each_pair's_order": {"agree": 1, "disagree": 0}}, "RPBE against r²SCAN+rVV10": {"on_each_member's_sign": {"agree": 2, "disagree": 0}, "on_each_pair's_order": {"agree": 1, "disagree": 0}, "mean_difference": -0.01, "mean_absolute_difference_as_percent_of_the_mean_size": 0.4, "mean_absolute_difference_in_changes_between_members_as_percent_of_their_mean_size": 0.0}, "rev-vdW-DF2 against r²SCAN+rVV10": {"on_each_member's_sign": {"agree": 2, "disagree": 0}, "on_each_pair's_order": {"agree": 1, "disagree": 0}, "mean_difference": -0.26, "mean_absolute_difference_as_percent_of_the_mean_size": 9.3, "mean_absolute_difference_in_changes_between_members_as_percent_of_their_mean_size": 20.4}}}, {"quantity": "the energy to take off ZrX(g), in eV", "methods_and_checks": ["r²SCAN+rVV10. Each value is one local removal from the lowest structure that a search found, with ligands from within 5 Å. What stays behind was only relaxed, so a value is an upper bound, and can jump by several eV between members with the atom that was within reach and how well its hole heals. All the methods share those structures, so their agreement doesn't make such a jump a trend in etching. None has been checked against a measurement. RPBE and rev-vdW-DF2 are single points on the r²SCAN+rVV10 structures and lattice, and of those only rev-vdW-DF2 has dispersion. The cell keeps the untreated lattice, so a modified layer can be strained. Energies have no zero-point, thermal or spin–orbit terms, and none is a barrier."], "members": [{"member": "F", "note": "Bonds cut: 4 Zr–N and 1 Zr–F. It had 1 of its 1 ligand already.", "r²SCAN+rVV10": 7.63, "RPBE": 6.23, "rev-vdW-DF2": 7.68}, {"member": "Cl", "note": "Bonds cut: 3 Zr–N and 4 Zr–Cl. It had 1 of its 1 ligand, but by the net change it left 1 of those behind, and took 1 from other atoms.", "r²SCAN+rVV10": 7.21, "RPBE": 5.64, "rev-vdW-DF2": 7.42}], "agreement": {"margin": 0.03, "all methods": {"on_each_member's_sign": {"agree": 2, "disagree": 0}, "on_each_pair's_order": {"agree": 1, "disagree": 0}}, "RPBE against r²SCAN+rVV10": {"on_each_member's_sign": {"agree": 2, "disagree": 0}, "on_each_pair's_order": {"agree": 1, "disagree": 0}, "mean_difference": -1.48, "mean_absolute_difference_as_percent_of_the_mean_size": 20.0, "mean_absolute_difference_in_changes_between_members_as_percent_of_their_mean_size": 40.5}, "rev-vdW-DF2 against r²SCAN+rVV10": {"on_each_member's_sign": {"agree": 2, "disagree": 0}, "on_each_pair's_order": {"agree": 1, "disagree": 0}, "mean_difference": 0.13, "mean_absolute_difference_as_percent_of_the_mean_size": 1.8, "mean_absolute_difference_in_changes_between_members_as_percent_of_their_mean_size": 38.1}}}, {"quantity": "the energy to take off ZrX₄(g), in eV", "methods_and_checks": ["r²SCAN+rVV10. Each value is one local removal from the lowest structure that a search found, with ligands from within 5 Å. What stays behind was only relaxed, so a value is an upper bound, and can jump by several eV between members with the atom that was within reach and how well its hole heals. All the methods share those structures, so their agreement doesn't make such a jump a trend in etching. None has been checked against a measurement. RPBE and rev-vdW-DF2 are single points on the r²SCAN+rVV10 structures and lattice, and of those only rev-vdW-DF2 has dispersion. The cell keeps the untreated lattice, so a modified layer can be strained. Energies have no zero-point, thermal or spin–orbit terms, and none is a barrier."], "members": [{"member": "F", "note": "Bonds cut: 3 Zr–N and 5 Zr–F. It had 2 of its 4 ligands, and took 2 from other atoms.", "r²SCAN+rVV10": 5.56, "RPBE": 3.12, "rev-vdW-DF2": 4.83}, {"member": "Cl", "note": "Bonds cut: 5 Zr–N and 5 Zr–Cl. It had 1 of its 4 ligands, and took 3 from other atoms.", "r²SCAN+rVV10": 5.85, "RPBE": 2.95, "rev-vdW-DF2": 5.33}], "agreement": {"margin": 0.03, "all methods": {"on_each_member's_sign": {"agree": 2, "disagree": 0}, "on_each_pair's_order": {"agree": 0, "disagree": 1}}, "RPBE against r²SCAN+rVV10": {"on_each_member's_sign": {"agree": 2, "disagree": 0}, "on_each_pair's_order": {"agree": 0, "disagree": 1}, "mean_difference": -2.67, "mean_absolute_difference_as_percent_of_the_mean_size": 46.8, "mean_absolute_difference_in_changes_between_members_as_percent_of_their_mean_size": 158.6}, "rev-vdW-DF2 against r²SCAN+rVV10": {"on_each_member's_sign": {"agree": 2, "disagree": 0}, "on_each_pair's_order": {"agree": 1, "disagree": 0}, "mean_difference": -0.625, "mean_absolute_difference_as_percent_of_the_mean_size": 11.0, "mean_absolute_difference_in_changes_between_members_as_percent_of_their_mean_size": 72.4}}}]}